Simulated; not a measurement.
{"kind": "a ferroelectric domain wall", "material": "KNbO₃", "phase": "the tetragonal perovskite (P4mm), whose non-polar parent is cubic", "condition": "on its own relaxed lattice", "wall": "head-to-tail 90° wall on (101)", "method": "Plane-wave PAW DFT at 0 K, with no applied field and no zero-point energy, in the DFT code, whose builds are named with the runs below. The main method is r²SCAN+rVV10, on whose forces the structures were relaxed. The periodic cell has 65 sites and two walls, and is 37 Å long. The learned potential PET-MAD proposed some starts and steps.", "no_result": "On relaxing in r²SCAN+rVV10, even a single domain left its structure, once its symmetry was no longer held.", "run_times": ["r²SCAN+rVV10 relaxation of the unit cell, with starts or steps proposed by the learned potential PET-MAD, and its Berry phases (5 atoms): 40 s on 8 vCPUs (AMD EPYC).", "r²SCAN+rVV10 relaxations and elastic bands of a clean wall in the DFT code, with starts or steps proposed by the learned potential PET-MAD (65 atoms): 274 s on 8 vCPUs (AMD EPYC).", "r²SCAN relaxation of the unit cell, with starts or steps proposed by the learned potential PET-MAD, and its Berry phases (5 atoms): 39 s on 8 vCPUs (AMD EPYC).", "r²SCAN relaxations and elastic bands of a clean wall in the DFT code, with starts or steps proposed by the learned potential PET-MAD (65 atoms): 221 s on 8 vCPUs (AMD EPYC).", "PBEsol relaxation of the unit cell, with starts or steps proposed by the learned potential PET-MAD, and its Berry phases (5 atoms): 43 s on 8 vCPUs (AMD EPYC).", "PBEsol relaxations and elastic bands of a clean wall in the DFT code, with starts or steps proposed by the learned potential PET-MAD (65 atoms): 196 s on 8 vCPUs (AMD EPYC)."]}